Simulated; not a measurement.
{"subject": "Diffusion of Mo's own atoms along the Σ7 (321)[-111] symmetric tilt boundary of Mo (bcc)", "series": ["Solutes and the host's own atoms diffusing along the Σ7 (321)[-111] symmetric tilt boundary of Mo (bcc), in which the moving element changes", "Diffusion of the host's own atoms along grain boundaries of Mo (bcc), in which the boundary changes", "Diffusion of the host's own atoms along the Σ7 (321)[-111] symmetric tilt boundary of metals, in which the host changes"], "method": "Plane-wave PAW r²SCAN, at a cutoff of 450 eV, with no spin–orbit coupling, zero-point energy, tunnelling or entropy. The periodic cell has 150 sites and one defect, 9.3 Å from its images. Its size is fixed, as are the atoms at its second boundary, 12.9 Å away. The perfect crystal's cell has 128 sites, and meshes that are about as dense. A learned potential proposed the defect's forms and the hops between them, some of several atoms at once, within about 4.5 Å of the boundary. An optimiser of ours then relaxed on r²SCAN's forces the forms that might be lowest, and the forms and saddles of the lowest routes, aiming at 0.03 eV/Å, on 4 k-points and with a Gaussian smearing of 0.25 eV. Those runs had no spin. Each relaxed hop was traced from end to end, in steps that move no atom by more than about 1 Å, so a short one may have no points but its ends and its top. No frequencies were calculated. Each energy is a single point on 26 k-points, with a search for lower electronic states, extrapolated from a smearing of 0.15 eV. There the program solves a few k-points and interpolates to the rest, and the search's trials take a coarser mesh. The other methods are such single points on r²SCAN's deciding structures, on 26 k-points, scaled to their own volume of Mo: PBEsol (300 eV, lengths × 0.9932) and RPBE (300 eV, lengths × 1.008). Lengths, charges and moments are r²SCAN's. A route is a chain of hops that carries the defect on without end, at least partly along the named direction, and its migration barrier is its highest point over that defect's lowest form. An activation energy adds the cost of forming that defect, with the host's atoms taken from or given to the perfect crystal.", "known_errors": "In random cases without a gap, a second search, twice as hard and on another potential, changed the easiest direction's value by 0.03 eV on average (2% of the mean value), and by over 0.1 eV in 4 of 32, and the other direction's by 0.02 eV on average (1% of the mean value), and by over 0.1 eV in 3 of 32. In tests, mostly of metals' grain boundaries, a new search in a cell of about twice the area changed the easiest direction's value by 0.15 eV on average (8% of the mean value), and by over 0.1 eV in 7 of 12, and the other direction's by 0.13 eV on average (6% of the mean value), and by over 0.1 eV in 3 of 11. One ordered boundary or interface at 0 K isn't a real one, which is more disordered and has many routes.", "lab_check": "This sort missed its lab check, of activation energies in metals. Differences between guests in one metal were off by 0.41 eV, or 148% of their measured size. Differences between metals' self-diffusion were off by 0.50 eV, or 54% of their measured size. Most guests' measurements are of the triple product, which includes segregation, and were compared with the route's top over the guest in the perfect crystal. The median of three of our higher-energy boundaries stood for a polycrystal. Each was taken in its easiest direction, though a real polycrystal needs the harder ones too.", "clean_boundary": {"method": "r²SCAN", "crystal": "bcc", "sigma": 7, "disorientation_deg": 38.21, "energy_J_m2": 1.988, "excess_volume_A": 0.24, "work_of_separation_J_m2": 4.53, "roomiest_hole_radius_A": 2.08, "roomiest_hole_radius_in_the_bulk_A": 1.76, "repeat_in_coincidence_cells": 1, "found_by": "A search of 2,444 trials on interatomic potentials, ranked by the learned PET-MAD, varied the grains' slide, the boundary's number of atoms and its repeat, at the crystal's composition. r²SCAN relaxed the lowest candidates, and this is the lowest of those that ended soundly, or the simplest that ties with it."}, "in_the_perfect_crystal": [{"defect": "the Mo vacancy", "searched": {"PET-MAD": {"starts": 5, "forms": 1, "paths": 2}, "r²SCAN": {"forms": 1, "paths": 1}}, "forms": [{"form": "A", "emptiest_Mo_site_before_it_was_emptied": {"neighbours_A": {"Mo": [2.73, 2.73, 2.73, 2.73, 2.73, 2.73, 2.73, 2.73, 3.15, 3.15, 3.15, 3.15, 3.15, 3.15]}, "next_atom_beyond_those_A": 4.46, "Voronoi_volume_A3": 15.6}, "nearest_atom_to_that_site_now_A": 2.71, "over_the_lowest_form_eV": {"r²SCAN": 0.0}}], "formation_energy_eV": {"r²SCAN": 3.06, "PBEsol": 2.98, "RPBE": 2.76}, "main_hops": [{"hop": 1, "between_forms": ["A", "A"], "atoms_that_move_A": [["Mo", 2.7]], "Mo_at_the_top": {"neighbours_A": {"Mo": [2.65, 2.65, 2.66, 2.68, 2.68, 2.69]}, "next_atom_beyond_those_A": 3.27, "Voronoi_volume_A3": 19.3, "Bader_charge_e": 0.13}, "top_over_its_two_ends_eV": {"r²SCAN": [1.35, 1.35]}, "top_over_the_lowest_form_eV": {"r²SCAN": 1.35}}], "lowest_route_in_any_direction": {"hops_in_a_repeat": 1, "repeat_A": 2.74, "highest_hop": 1, "migration_barrier_eV": {"r²SCAN": 1.35, "PBEsol": 1.24, "RPBE": 1.19}}}, {"defect": "the Mo interstitial", "searched": {"PET-MAD": {"starts": 39, "forms": 3, "paths": 282}, "r²SCAN": {"forms": 3, "paths": 6, "further_tops_looked_at": 29}}, "forms": [{"form": "A", "Mo_atom_farthest_off_a_site": {"neighbours_A": {"Mo": [2.22, 2.28, 2.49, 2.63, 2.63, 2.77, 2.78]}, "next_atom_beyond_those_A": 3.04, "Voronoi_volume_A3": 13.9, "from_the_nearest_Mo_site_A": 1.11, "Bader_charge_e": -0.23}, "host_atoms_well_off_their_sites": 2, "over_the_lowest_form_eV": {"r²SCAN": 0.0}}, {"form": "B", "Mo_atom_farthest_off_a_site": {"neighbours_A": {"Mo": [2.22, 2.28, 2.49, 2.63, 2.63, 2.77, 2.77]}, "next_atom_beyond_those_A": 3.03, "Voronoi_volume_A3": 13.9, "from_the_nearest_Mo_site_A": 1.11, "Bader_charge_e": -0.23}, "host_atoms_well_off_their_sites": 2, "over_the_lowest_form_eV": {"r²SCAN": 0.0}}], "formation_energy_eV": {"r²SCAN": 7.97, "PBEsol": 7.82, "RPBE": 7.41}, "main_hops": [{"hop": 1, "between_forms": ["A", "B"], "atoms_that_move_A": [["Mo", 0.72]], "Mo_at_the_top": {"neighbours_A": {"Mo": [2.25, 2.25, 2.54, 2.54, 2.7, 2.7, 2.85, 2.86]}, "next_atom_beyond_those_A": 3.25, "Voronoi_volume_A3": 13.9, "Bader_charge_e": -0.26}, "top_over_its_two_ends_eV": {"r²SCAN": [0.07, 0.07]}, "top_over_the_lowest_form_eV": {"r²SCAN": 0.07}}], "lowest_route_in_any_direction": {"hops_in_a_repeat": 2, "repeat_A": 5.46, "highest_hop": 1, "migration_barrier_eV": {"r²SCAN": 0.07, "PBEsol": 0.05, "RPBE": 0.06}}}], "at_the_boundary": [{"defect": "the Mo vacancy", "searched": {"PET-MAD": {"starts": 42, "forms": 11, "paths": 58}, "r²SCAN": {"forms": 8, "paths": 4, "further_tops_looked_at": 1}}, "forms": [{"form": "A", "emptiest_Mo_site_before_it_was_emptied": {"height_A": 0.54, "neighbours_A": {"Mo": [2.5, 2.57, 2.64, 2.73, 2.73, 2.73, 2.77, 2.94, 3.05, 3.05, 3.09, 3.14]}, "next_atom_beyond_those_A": 3.86, "Voronoi_volume_A3": 15.5}, "nearest_atom_to_that_site_now_A": 2.21, "over_the_lowest_form_eV": {"r²SCAN": 0.0}}, {"form": "B", "emptiest_Mo_site_before_it_was_emptied": {"height_A": 1.78, "neighbours_A": {"Mo": [2.5, 2.59, 2.65, 2.7, 2.73, 2.73, 2.76, 2.94, 3.05, 3.05, 3.1, 3.24]}, "next_atom_beyond_those_A": 3.7, "Voronoi_volume_A3": 15.7}, "nearest_atom_to_that_site_now_A": 2.2, "over_the_lowest_form_eV": {"r²SCAN": 0.14}}, {"form": "C", "emptiest_Mo_site_before_it_was_emptied": {"height_A": 2.9, "neighbours_A": {"Mo": [2.57, 2.66, 2.68, 2.73, 2.73, 2.73, 2.79, 2.92, 3.05, 3.1, 3.11, 3.15, 3.2, 3.34]}, "next_atom_beyond_those_A": 4.34, "Voronoi_volume_A3": 15.5}, "nearest_atom_to_that_site_now_A": 2.11, "over_the_lowest_form_eV": {"r²SCAN": 0.77}}, {"form": "D", "emptiest_Mo_site_before_it_was_emptied": {"height_A": 2.04, "neighbours_A": {"Mo": [2.64, 2.66, 2.7, 2.72, 2.73, 2.73, 2.79, 2.81, 3.05, 3.09, 3.14, 3.18, 3.2]}, "next_atom_beyond_those_A": 3.9, "Voronoi_volume_A3": 15.7}, "nearest_atom_to_that_site_now_A": 2.37, "over_the_lowest_form_eV": {"r²SCAN": 0.86}}, {"form": "E", "emptiest_Mo_site_before_it_was_emptied": {"height_A": 0.75, "neighbours_A": {"Mo": [2.69, 2.73, 2.73, 2.76, 2.76, 2.77, 2.79, 2.81, 3.14, 3.14, 3.14, 3.21, 3.24]}, "next_atom_beyond_those_A": 3.9, "Voronoi_volume_A3": 16.4}, "nearest_atom_to_that_site_now_A": 2.58, "over_the_lowest_form_eV": {"r²SCAN": 0.98}}, {"form": "F", "emptiest_Mo_site_before_it_was_emptied": {"height_A": 2.34, "neighbours_A": {"Mo": [2.65, 2.69, 2.72, 2.73, 2.73, 2.81, 2.83, 3.05, 3.14, 3.15, 3.2, 3.25]}, "next_atom_beyond_those_A": 3.42, "Voronoi_volume_A3": 17.1}, "nearest_atom_to_that_site_now_A": 2.44, "over_the_lowest_form_eV": {"r²SCAN": 1.22}}, {"form": "G", "emptiest_Mo_site_before_it_was_emptied": {"height_A": 0.94, "neighbours_A": {"Mo": [2.72, 2.73, 2.73, 2.73, 2.79, 2.89, 2.92, 3.09, 3.18, 3.21, 3.25, 3.34]}, "next_atom_beyond_those_A": 3.42, "Voronoi_volume_A3": 18.0}, "nearest_atom_to_that_site_now_A": 2.65, "over_the_lowest_form_eV": {"r²SCAN": 1.22}}], "formation_energy_eV": {"r²SCAN": 1.64, "PBEsol": 1.61, "RPBE": 1.52}, "main_hops": [{"hop": 1, "between_forms": ["B", "B"], "atoms_that_move_A": [["Mo", 2.63]], "Mo_at_the_top": {"height_A": 1.76, "neighbours_A": {"Mo": [2.39, 2.51, 2.56, 2.7, 2.76, 2.92]}, "next_atom_beyond_those_A": 3.14, "Voronoi_volume_A3": 18.3, "Bader_charge_e": -0.01}, "top_over_its_two_ends_eV": {"r²SCAN": [1.06, 1.06]}, "top_over_the_lowest_form_eV": {"r²SCAN": 1.2}}, {"hop": 2, "between_forms": ["B", "F"], "atoms_that_move_A": [["Mo", 2.33]], "Mo_at_the_top": {"height_A": 1.69, "neighbours_A": {"Mo": [2.53, 2.63, 2.68, 2.73, 2.9, 3.01, 3.02, 3.19]}, "next_atom_beyond_those_A": 3.26, "Voronoi_volume_A3": 19.8, "Bader_charge_e": 0.11}, "top_over_its_two_ends_eV": {"r²SCAN": [1.24, 0.16]}, "top_over_the_lowest_form_eV": {"r²SCAN": 1.38}}, {"hop": 3, "between_forms": ["B", "E"], "atoms_that_move_A": [["Mo", 2.74]], "Mo_at_the_top": {"height_A": 1.61, "neighbours_A": {"Mo": [2.52, 2.54, 2.67, 2.7, 2.7, 2.8, 2.91, 3.03]}, "next_atom_beyond_those_A": 3.28, "Voronoi_volume_A3": 18.1, "Bader_charge_e": 0.02}, "top_over_its_two_ends_eV": {"r²SCAN": [1.28, 0.44]}, "top_over_the_lowest_form_eV": {"r²SCAN": 1.42}}, {"hop": 4, "between_forms": ["E", "F"], "atoms_that_move_A": [["Mo", 2.5]], "Mo_at_the_top": {"height_A": 1.38, "neighbours_A": {"Mo": [2.63, 2.65, 2.76, 2.86, 2.87, 2.9, 2.99]}, "next_atom_beyond_those_A": 3.37, "Voronoi_volume_A3": 20.3, "Bader_charge_e": 0.07}, "top_over_its_two_ends_eV": {"r²SCAN": [0.65, 0.41]}, "top_over_the_lowest_form_eV": {"r²SCAN": 1.63}}], "lowest_route_along_[-111]": {"hops_in_a_repeat": 1, "repeat_A": {"[-111]": 2.73, "[1-45]": 0.0}, "highest_hop": 1, "migration_barrier_eV": {"r²SCAN": 1.2, "PBEsol": 1.11, "RPBE": 1.06}}, "lowest_route_along_[1-45]": {"hops_in_a_repeat": 3, "repeat_A": {"[-111]": 0.91, "[1-45]": 6.81}, "highest_hop": 4, "migration_barrier_eV": {"r²SCAN": 1.63, "PBEsol": 1.57, "RPBE": 1.44}}}, {"defect": "the Mo interstitial", "searched": {"PET-MAD": {"starts": 149, "forms": 6, "paths": 55}, "r²SCAN": {"forms": 5, "paths": 3, "further_tops_looked_at": 1}}, "forms": [{"form": "A", "Mo_atom_farthest_off_a_site": {"height_A": 0.61, "neighbours_A": {"Mo": [2.29, 2.42, 2.51, 2.66, 2.68, 2.71, 2.83]}, "next_atom_beyond_those_A": 2.97, "Voronoi_volume_A3": 14.8, "from_the_nearest_Mo_site_A": 1.64, "Bader_charge_e": -0.23}, "host_atoms_well_off_their_sites": 1, "over_the_lowest_form_eV": {"r²SCAN": 0.0}}, {"form": "B", "Mo_atom_farthest_off_a_site": {"height_A": 0.54, "neighbours_A": {"Mo": [2.28, 2.47, 2.5, 2.66, 2.71, 2.71, 2.84]}, "next_atom_beyond_those_A": 3.01, "Voronoi_volume_A3": 14.6, "from_the_nearest_Mo_site_A": 1.57, "Bader_charge_e": -0.23}, "host_atoms_well_off_their_sites": 1, "over_the_lowest_form_eV": {"r²SCAN": 0.11}}, {"form": "C", "Mo_atom_farthest_off_a_site": {"height_A": 0.33, "neighbours_A": {"Mo": [2.35, 2.47, 2.49, 2.58, 2.69, 2.85, 3.0, 3.01, 3.06]}, "next_atom_beyond_those_A": 3.39, "Voronoi_volume_A3": 15.5, "from_the_nearest_Mo_site_A": 1.79, "Bader_charge_e": -0.09}, "host_atoms_well_off_their_sites": 4, "over_the_lowest_form_eV": {"r²SCAN": 1.62}}, {"form": "D", "Mo_atom_farthest_off_a_site": {"height_A": 0.55, "neighbours_A": {"Mo": [2.36, 2.39, 2.61, 2.69, 2.71, 2.9]}, "next_atom_beyond_those_A": 3.02, "Voronoi_volume_A3": 16.5, "from_the_nearest_Mo_site_A": 1.76, "Bader_charge_e": -0.16}, "host_atoms_well_off_their_sites": 3, "over_the_lowest_form_eV": {"r²SCAN": 1.83}}, {"form": "E", "Mo_atom_farthest_off_a_site": {"height_A": 0.46, "neighbours_A": {"Mo": [2.27, 2.29]}, "next_atom_beyond_those_A": 2.67, "Voronoi_volume_A3": 15.1, "from_the_nearest_Mo_site_A": 1.32, "Bader_charge_e": -0.15}, "host_atoms_well_off_their_sites": 3, "over_the_lowest_form_eV": {"r²SCAN": 2.63}}], "formation_energy_eV": {"r²SCAN": 1.72, "PBEsol": 1.7, "RPBE": 1.6}, "main_hops": [{"hop": 1, "between_forms": ["A", "A"], "atoms_that_move_A": [["Mo", 2.73]], "Mo_at_the_top": {"height_A": 0.53, "neighbours_A": {"Mo": [2.38, 2.42, 2.46, 2.56, 2.58, 2.62]}, "next_atom_beyond_those_A": 2.99, "Voronoi_volume_A3": 15.1, "Bader_charge_e": -0.2}, "top_over_its_two_ends_eV": {"r²SCAN": [0.54, 0.54]}, "top_over_the_lowest_form_eV": {"r²SCAN": 0.54}}, {"hop": 2, "between_forms": ["D", "A"], "atoms_that_move_A": [["Mo", 1.39], ["Mo", 1.11], ["Mo", 0.98]], "Mo_at_the_top": {"height_A": 1.25, "neighbours_A": {"Mo": [2.45, 2.48, 2.54, 2.77, 2.8, 2.8, 2.83, 3.01, 3.02]}, "next_atom_beyond_those_A": 3.21, "Voronoi_volume_A3": 16.2, "Bader_charge_e": -0.09}, "top_over_its_two_ends_eV": {"r²SCAN": [0.06, 1.89]}, "top_over_the_lowest_form_eV": {"r²SCAN": 1.89}}, {"hop": 3, "between_forms": ["A", "D"], "atoms_that_move_A": [["Mo", 1.79], ["Mo", 1.69], ["Mo", 0.98]], "Mo_at_the_top": {"height_A": 0.55, "neighbours_A": {"Mo": [2.36, 2.44, 2.51, 2.74, 2.77, 2.84]}, "next_atom_beyond_those_A": 3.01, "Voronoi_volume_A3": 16.7, "Bader_charge_e": -0.13}, "top_over_its_two_ends_eV": {"r²SCAN": [2.01, 0.18]}, "top_over_the_lowest_form_eV": {"r²SCAN": 2.01}}], "lowest_route_along_[-111]": {"hops_in_a_repeat": 1, "repeat_A": {"[-111]": 2.73, "[1-45]": 0.0}, "highest_hop": 1, "migration_barrier_eV": {"r²SCAN": 0.54, "PBEsol": 0.55, "RPBE": 0.51}}, "lowest_route_along_[1-45]": {"hops_in_a_repeat": 2, "repeat_A": {"[-111]": 0.91, "[1-45]": 6.81}, "highest_hop": 3, "migration_barrier_eV": {"r²SCAN": 2.01, "PBEsol": 1.91, "RPBE": 1.79}}}], "result": {"in the perfect crystal": {"carried_in_r²SCAN_by": "the Mo vacancy", "activation_energy_eV": {"r²SCAN": 4.42, "PBEsol": 4.22, "RPBE": 3.95}}, "along [-111]": {"carried_in_r²SCAN_by": "the Mo interstitial", "activation_energy_eV": {"r²SCAN": 2.26, "PBEsol": 2.24, "RPBE": 2.11}}, "along [1-45]": {"carried_in_r²SCAN_by": "the Mo vacancy", "activation_energy_eV": {"r²SCAN": 3.28, "PBEsol": 3.18, "RPBE": 2.96}}, "easiest_direction_less_the_perfect_crystal_eV": {"r²SCAN": -2.15, "PBEsol": -1.98, "RPBE": -1.84}, "agreement": "The methods agree on the sign. In r²SCAN, PBEsol and RPBE the activation energy is lower along the boundary. They span 0.31 eV, or 14% of the largest.", "log10_rates": {"about": "The common logarithm of (kT/h) exp(−E/kT), per second, with that activation energy as E. The prefactor is assumed, and entropies and correlation are left out, so it may be off by a few powers of ten.", "at_100_C": {"easiest direction": {"r²SCAN": -17.6, "PBEsol": -17.4, "RPBE": -15.6, "spread": 2.0}, "perfect crystal": {"r²SCAN": -46.8, "PBEsol": -44.1, "RPBE": -40.5, "spread": 6.3}}, "at_400_C": {"easiest direction": {"r²SCAN": -3.8, "PBEsol": -3.6, "RPBE": -2.7, "spread": 1.1}, "perfect crystal": {"r²SCAN": -19.9, "PBEsol": -18.4, "RPBE": -16.4, "spread": 3.5}}}}, "structures": {"of": "the Mo interstitial, at the boundary, relaxed in r²SCAN", "cell_A": [[7.2764, 6.8065, 0.0], [-6.3669, 6.8065, 0.0], [0.0, 0.0, 25.7458]], "boundary_at_z_A": 12.87, "symbols": "Mo Mo Mo Mo Mo Mo Mo Mo Mo Mo Mo Mo Mo Mo Mo Mo Mo Mo Mo Mo Mo Mo Mo Mo Mo Mo Mo Mo Mo Mo Mo Mo Mo Mo Mo Mo Mo Mo Mo Mo Mo Mo Mo Mo Mo Mo Mo Mo Mo Mo Mo Mo Mo Mo Mo Mo Mo Mo Mo Mo Mo Mo Mo Mo Mo Mo Mo Mo Mo Mo Mo Mo Mo Mo Mo Mo Mo Mo Mo Mo Mo Mo Mo Mo Mo Mo Mo Mo Mo Mo Mo Mo Mo Mo Mo Mo Mo Mo Mo Mo Mo Mo Mo Mo Mo Mo Mo Mo Mo Mo Mo Mo Mo Mo Mo Mo Mo Mo Mo Mo Mo Mo Mo Mo Mo Mo Mo Mo Mo Mo Mo Mo Mo Mo Mo Mo Mo Mo Mo Mo Mo Mo Mo Mo Mo Mo Mo Mo Mo Mo Mo", "lowest_form_A": [[-1.8, 7.96, 0.54], [-2.78, 10.48, 0.94], [-3.6, 8.12, 23.96], [-3.68, 12.5, 25.0], [1.83, 1.16, 0.54], [0.86, 3.67, 0.94], [0.04, 1.31, 23.96], [-0.04, 5.7, 25.0], [0.92, 7.96, 0.54], [-0.05, 10.48, 0.94], [-0.87, 8.12, 23.96], [-0.95, 12.5, 25.0], [3.65, 7.96, 0.54], [2.68, 10.48, 0.94], [1.86, 8.12, 23.96], [1.78, 12.5, 25.0], [6.38, 7.96, 0.54], [5.41, 10.48, 0.94], [4.58, 8.12, 23.96], [4.51, 12.5, 25.0], [-3.65, 12.81, 2.02], [-3.65, 8.5, 2.88], [-1.82, 10.89, 3.6], [-2.75, 13.33, 4.51], [-2.75, 8.96, 5.34], [-3.65, 11.39, 6.15], [-3.64, 7.02, 7.01], [-1.84, 9.44, 7.81], [-2.74, 11.88, 8.64], [-2.73, 7.52, 9.52], [-3.64, 9.92, 10.48], [-1.83, 12.33, 11.06], [-1.74, 7.98, 12.11], [-3.66, 12.48, 13.42], [-2.73, 9.96, 13.89], [-1.85, 11.94, 15.86], [-3.68, 9.52, 16.55], [-2.75, 7.07, 17.45], [-2.75, 11.46, 18.31], [-1.85, 9.03, 19.13], [-1.82, 13.4, 19.96], [-3.64, 10.98, 20.83], [-2.74, 8.56, 21.59], [-2.74, 12.9, 22.46], [-1.83, 10.53, 23.43], [-0.01, 6.0, 2.03], [-0.01, 1.7, 2.88], [1.82, 4.08, 3.61], [0.89, 6.52, 4.51], [0.89, 2.16, 5.34], [-0.0, 4.58, 6.16], [-0.0, 0.23, 7.0], [1.8, 2.65, 7.88], [0.92, 5.05, 8.68], [0.92, 0.76, 9.52], [0.02, 3.11, 10.52], [1.81, 5.52, 11.09], [1.91, 1.14, 12.12], [-0.03, 5.66, 13.41], [0.93, 3.14, 13.84], [1.79, 0.81, 14.92], [1.81, 5.11, 15.79], [-0.03, 2.73, 16.54], [0.91, 0.29, 17.45], [0.9, 4.64, 18.28], [1.8, 2.23, 19.1], [1.81, 6.59, 19.96], [-0.0, 4.16, 20.82], [0.9, 1.76, 21.59], [0.9, 6.09, 22.46], [1.81, 3.72, 23.43], [-0.92, 12.81, 2.03], [-0.92, 8.5, 2.88], [0.91, 10.89, 3.61], [-0.02, 13.33, 4.5], [-0.01, 8.96, 5.33], [-0.91, 11.39, 6.14], [-0.91, 7.01, 7.0], [0.93, 9.44, 7.82], [0.01, 11.89, 8.59], [0.03, 7.5, 9.5], [-0.95, 9.89, 10.18], [0.92, 12.46, 10.97], [0.98, 7.92, 12.07], [-0.96, 12.57, 13.46], [0.13, 10.46, 12.26], [0.9, 7.54, 15.0], [0.91, 11.96, 15.86], [-0.97, 9.5, 16.71], [-0.01, 7.07, 17.46], [-0.0, 11.46, 18.32], [0.9, 9.03, 19.13], [0.91, 13.4, 19.96], [-0.91, 10.98, 20.83], [-0.01, 8.56, 21.6], [-0.01, 12.9, 22.46], [0.9, 10.53, 23.43], [1.81, 12.81, 2.03], [1.81, 8.5, 2.87], [3.64, 10.89, 3.61], [2.71, 13.33, 4.5], [2.72, 8.96, 5.32], [1.82, 11.39, 6.14], [1.82, 7.02, 7.0], [3.65, 9.45, 7.84], [2.75, 11.88, 8.64], [2.75, 7.51, 9.52], [1.95, 9.9, 10.33], [3.62, 12.35, 11.05], [3.68, 7.94, 12.11], [1.78, 12.44, 13.43], [2.75, 9.91, 13.86], [3.62, 7.61, 14.96], [3.62, 11.91, 15.79], [1.84, 9.51, 16.63], [2.73, 7.09, 17.47], [2.73, 11.46, 18.29], [3.64, 9.04, 19.12], [3.63, 13.4, 19.96], [1.82, 10.97, 20.83], [2.73, 8.56, 21.6], [2.72, 12.9, 22.46], [3.63, 10.53, 23.43], [4.54, 12.81, 2.02], [4.54, 8.5, 2.88], [6.37, 10.89, 3.61], [5.44, 13.33, 4.51], [5.45, 8.97, 5.34], [4.55, 11.39, 6.15], [4.54, 7.03, 7.0], [6.36, 9.46, 7.88], [5.47, 11.87, 8.67], [5.45, 7.55, 9.52], [4.6, 9.91, 10.5], [6.34, 12.35, 11.08], [6.43, 7.94, 12.14], [4.5, 12.46, 13.4], [5.46, 9.94, 13.84], [6.36, 7.64, 14.96], [6.35, 11.9, 15.79], [4.52, 9.53, 16.55], [5.45, 7.1, 17.46], [5.45, 11.45, 18.28], [6.36, 9.04, 19.09], [6.36, 13.39, 19.96], [4.55, 10.97, 20.82], [5.46, 8.56, 21.6], [5.45, 12.9, 22.46], [6.36, 10.53, 23.43], [-1.87, 7.58, 14.96], [-0.1, 9.89, 14.47]], "top_of_the_easiest_route_A": [[-1.8, 7.96, 0.54], [-2.78, 10.48, 0.94], [-3.6, 8.12, 23.96], [-3.68, 12.5, 25.0], [1.83, 1.16, 0.54], [0.86, 3.67, 0.94], [0.04, 1.31, 23.96], [-0.04, 5.7, 25.0], [0.92, 7.96, 0.54], [-0.05, 10.48, 0.94], [-0.87, 8.12, 23.96], [-0.95, 12.5, 25.0], [3.65, 7.96, 0.54], [2.68, 10.48, 0.94], [1.86, 8.12, 23.96], [1.78, 12.5, 25.0], [6.38, 7.96, 0.54], [5.41, 10.48, 0.94], [4.58, 8.12, 23.96], [4.51, 12.5, 25.0], [-3.66, 12.81, 2.03], [-3.66, 8.5, 2.88], [-1.84, 10.89, 3.61], [-2.77, 13.33, 4.5], [-2.77, 8.96, 5.34], [-3.67, 11.38, 6.17], [-3.67, 7.04, 7.01], [-1.86, 9.46, 7.89], [-2.76, 11.85, 8.67], [-2.76, 7.53, 9.55], [-3.65, 9.91, 10.52], [-1.87, 12.36, 11.06], [-1.84, 7.91, 12.13], [-3.64, 12.46, 13.39], [-2.77, 9.94, 13.88], [-1.82, 11.94, 15.81], [-3.64, 9.54, 16.55], [-2.71, 7.1, 17.46], [-2.72, 11.46, 18.29], [-1.82, 9.04, 19.1], [-1.81, 13.4, 19.96], [-3.63, 10.98, 20.82], [-2.72, 8.57, 21.59], [-2.73, 12.9, 22.46], [-1.83, 10.53, 23.43], [-0.02, 6.0, 2.03], [-0.02, 1.7, 2.88], [1.8, 4.08, 3.62], [0.87, 6.51, 4.51], [0.87, 2.16, 5.34], [-0.03, 4.58, 6.16], [-0.04, 0.23, 7.0], [1.78, 2.65, 7.9], [0.87, 5.04, 8.68], [0.88, 0.76, 9.52], [-0.04, 3.1, 10.51], [1.76, 5.48, 11.07], [1.83, 1.14, 12.11], [-0.04, 5.64, 13.42], [0.94, 3.14, 13.84], [1.84, 0.82, 14.96], [1.83, 5.12, 15.78], [0.0, 2.73, 16.55], [0.93, 0.3, 17.46], [0.93, 4.65, 18.27], [1.82, 2.24, 19.1], [1.83, 6.6, 19.96], [0.01, 4.17, 20.82], [0.92, 1.76, 21.59], [0.91, 6.1, 22.46], [1.81, 3.72, 23.43], [-0.93, 12.81, 2.03], [-0.94, 8.5, 2.88], [0.89, 10.89, 3.6], [-0.04, 13.33, 4.5], [-0.05, 8.96, 5.33], [-0.95, 11.39, 6.14], [-0.95, 7.01, 7.01], [0.85, 9.43, 7.77], [-0.04, 11.88, 8.61], [-0.04, 7.5, 9.52], [-0.92, 9.92, 10.49], [0.85, 12.47, 10.95], [0.86, 7.82, 12.04], [-0.88, 12.41, 13.38], [1.39, 10.32, 12.35], [0.93, 7.58, 14.94], [0.92, 11.94, 15.86], [-0.93, 9.52, 16.62], [0.02, 7.08, 17.44], [0.01, 11.46, 18.31], [0.92, 9.04, 19.11], [0.92, 13.4, 19.96], [-0.9, 10.98, 20.83], [0.0, 8.57, 21.59], [-0.0, 12.9, 22.46], [0.9, 10.53, 23.43], [1.8, 12.81, 2.03], [1.79, 8.5, 2.87], [3.62, 10.89, 3.6], [2.69, 13.33, 4.51], [2.7, 8.96, 5.32], [1.79, 11.39, 6.13], [1.78, 7.0, 7.0], [3.64, 9.44, 7.8], [2.72, 11.91, 8.6], [2.71, 7.47, 9.49], [1.83, 9.88, 10.05], [3.55, 12.32, 11.06], [3.56, 7.97, 12.12], [1.82, 12.57, 13.5], [2.95, 9.96, 14.22], [3.7, 7.55, 14.97], [3.67, 11.95, 15.85], [1.83, 9.51, 16.62], [2.75, 7.09, 17.46], [2.75, 11.46, 18.31], [3.65, 9.04, 19.12], [3.65, 13.4, 19.96], [1.83, 10.98, 20.83], [2.74, 8.56, 21.6], [2.73, 12.9, 22.46], [3.64, 10.53, 23.43], [4.53, 12.81, 2.02], [4.53, 8.5, 2.87], [6.35, 10.89, 3.61], [5.42, 13.33, 4.51], [5.43, 8.97, 5.32], [4.53, 11.39, 6.14], [4.51, 7.02, 7.0], [6.32, 9.46, 7.88], [5.43, 11.86, 8.67], [5.4, 7.55, 9.52], [4.51, 9.9, 10.47], [6.28, 12.3, 11.08], [6.34, 7.94, 12.14], [4.5, 12.47, 13.42], [5.55, 9.93, 13.87], [6.37, 7.6, 14.96], [6.38, 11.92, 15.8], [4.59, 9.52, 16.62], [5.48, 7.09, 17.47], [5.48, 11.46, 18.29], [6.39, 9.04, 19.11], [6.38, 13.4, 19.95], [4.56, 10.98, 20.83], [5.46, 8.57, 21.6], [5.46, 12.9, 22.46], [6.36, 10.53, 23.43], [-1.81, 7.58, 14.96], [-0.11, 9.92, 14.2]]}, "run_times": ["search for forms and paths on the learned potential PET-MAD, 3 runs (129 to 151 atoms): 23 to 1,483 s each on 16 vCPUs (AMD EPYC).", "r²SCAN relaxations of forms, paths and saddles in the DFT code, 36 runs (127 to 151 atoms): 190 to 8,907 s each on 8 vCPUs (AMD EPYC, AMD EPYC 9755, Intel Xeon).", "search for forms and paths on the learned potential PET-MAD, 22 runs (127 to 151 atoms): 2 to 1,625 s each on 8 vCPUs (AMD EPYC, Intel Xeon).", "r²SCAN single point, with a search for lower electronic states, in the DFT code, 13 runs (128 to 150 atoms): 265 to 1,125 s each on 16 vCPUs (AMD EPYC).", "PBEsol stresses of the perfect crystal, for its lattice, in the DFT code (1 atoms): 5 s on 16 vCPUs (AMD EPYC).", "PBEsol single point, with a search for lower electronic states, in the DFT code, 8 runs (127 to 151 atoms): 20 to 27 s each on one H200.", "RPBE stresses of the perfect crystal, for its lattice, in the DFT code (1 atoms): 4 s on 16 vCPUs (AMD EPYC).", "RPBE single point, with a search for lower electronic states, in the DFT code, 7 runs (127 to 151 atoms): 15 to 27 s each on one H200.", "r²SCAN single point, with a search for lower electronic states, in the DFT code, 9 runs (127 to 151 atoms): 33 to 45 s each on one H200.", "PBEsol single point, with a search for lower electronic states, in the DFT code, 2 runs (128 to 150 atoms): 143 to 310 s each on 16 vCPUs (AMD EPYC).", "RPBE single point, with a search for lower electronic states, in the DFT code, 2 runs (128 to 150 atoms): 108 to 314 s each on 16 vCPUs (AMD EPYC).", "r²SCAN single point, with a search for lower electronic states, in the DFT code, 4 runs (127 to 129 atoms): 32 to 34 s each on one H100.", "RPBE single point, with a search for lower electronic states, in the DFT code, 4 runs (127 to 129 atoms): 17 to 18 s each on one H100.", "r²SCAN relaxations of forms, paths and saddles in the DFT code, 2 runs (129 atoms): 15 to 31 s each on one H100.", "PBEsol single point, with a search for lower electronic states, in the DFT code, 3 runs (129 atoms): 21 s each on one H100."]}